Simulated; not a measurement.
{"material": "P4/mmm MnIr(112) on Fm-3m PbTe(110)", "family": "metals on semiconductors and insulators", "design": {"substrate": "PbTe", "film": "MnIr", "fit": 1}, "method": "One abrupt interface between two stoichiometric slabs in vacuum, at 0 K, with the film strained to the substrate. Indices are on the axes of each space group's standard setting. Each crystal was relaxed beforehand in r²SCAN+rVV10 in VASP. The learned potential PET-MAD ranked its faces and endings, and with D3 chose the arrangement, and but for magnetic metals and some other magnets set the film's thinning and inner displacements and each slab's far face, which DFT holds as they are. r²SCAN+rVV10 in our DFT code (PAW, 480 eV, dipole correction) relaxed up to 6 Å on each side of the interface, and the same atoms of each slab alone, for up to three pairs of endings. The values are those of the pair with the highest work of separation less the cost of its two cuts, which is the potential's less what the bare slabs gain in DFT. Band edges are those of the unstrained bulk crystals in HSE06, plus any spin–orbit shift, lined up by the atoms' potentials in each slab's middle, and followed to the interface along any field there. The spin–orbit shifts of PbTe are HSE06's own, on that build. They're how far the whole zone's edges move, against the mean potential, when the coupling is turned on.", "check_against_measurements": {"summary": "The barriers were compared with published measurements on 249 pairs, whatever face was measured and with a pair's two barriers related by its measured gap, and were 0.45 eV off for electrons and 0.53 for holes (root mean square), with the largest misses on wide gaps. Their differences between two substrates under one metal beat predicting none, though for electrons only narrowly without the gaps of over 5 eV, but those between two metals on one substrate didn't: they were 0.44 eV off against 0.38, though 70% of those measured at 0.2 eV or more had the right sign. The works were compared with those of 62 pairs, mostly from liquid drops on ceramics or glass and then raised by 28% (the median by which the solid metals' calculated surface energies exceed their liquids' measured surface tensions), and were 0.76 J/m² too high on average, most of all on nitrides, SiC and diamond, and their differences were worse than predicting none (1.04 against 0.54 J/m²). The dipole is unchecked. Where two metals' barriers were calculated to differ by 0.65 eV or more, the measured difference was typically a third of that, so a ranking of metals is the calculation's, and may not hold in real contacts. The 25 electron barriers that were calculated at 0.6 eV or less, with 1.5 eV or more for holes, were 0.5 eV too low on average. About a fifth of the library was added after this comparison: most of its magnets, ordered alloys and semimetals, every crystal of over 24 atoms, and those with Pr, Nd or a noble gas. Eleven electron barriers with those metals, seven of them Cr's, were then 0.77 eV off, or 0.43 without Cr on BN, which was 2.2 eV too low. Three more were stopped unfinished.", "properties": {"electron barrier": {"bar": "missed, with an error in a change of substrate of 0.63 eV, against a bar of 0.40 and 1.31 for predicting no change", "least_change_taken_as_resolved": "0.65 eV"}, "hole barrier": {"bar": "missed, with an error in a change of substrate of 0.80 eV, against a bar of 0.40 and 1.71 for predicting no change", "least_change_taken_as_resolved": "0.8 eV"}}, "failed": {"a barrier's change between two metals on one substrate": "an error of 0.44 eV, against a bar of 0.40 and 0.38 for predicting no change", "work of separation": "an error in a change of 1.04 J/m², against a bar of 0.45 and 0.54 for predicting no change"}}, "known_limit": "Against measurements of liquid metals on crystals with a gap, this method's works of separation did worse than predicting no change. They are those of ideal, clean faces, and can be many times the measured ones, above all on diamond, SiC and nitrides. Our DFT code often warns that a k-mesh, which is shifted off Γ, lacks the crystal's symmetry. For 107 bulk crystals with that warning, the HSE06 gaps were within 0.1 eV of VASP's. Its effect on the slabs is untested.", "warnings": ["r²SCAN often makes a magnetic metal's moments too large, as it may MnIr's.", "Nothing tests how far the two crystals would react in time, or whether this interface could be grown. Other faces, endings or oxygen contents can give very different values."], "caution": "Some of these results are doubtful; see the notes after them.", "substrate": {"formula": "PbTe", "space_group": "Fm-3m", "lattice_lengths_A": [6.508, 6.508, 6.508], "face": "(110)", "cells_in_the_ending": 1, "outer_planes_before_relaxing": "PbTe, PbTe at 2.3 Å", "on_the_relaxed_bare_face": "each element's outermost atom lies at a depth of 0.0 Å for Te and 0.2 Å for Pb", "hse06_gap_eV": 0.2, "r2scan_rvv10_gap_without_spin_orbit_coupling_eV": 1.03, "spin_orbit_coupling_included": true, "bare_ionisation_energy_eV": 4.73, "bare_electron_affinity_eV": 4.53}, "film": {"formula": "MnIr", "space_group": "P4/mmm", "lattice_lengths_A": [2.728, 2.728, 3.598], "face": "(112)", "cells_in_the_ending": 1, "outer_planes_before_relaxing": "MnIr, MnIr at 1.3 Å, MnIr at 2.6 Å", "on_the_relaxed_bare_face": "each element's outermost atom lies at a depth of 0.0 Å for Mn and 0.2 Å for Ir", "note": "The lattice lengths are the unstrained crystal's, and the bare levels the strained film's.", "bare_work_function_eV": 4.33}, "fit": "3 cells of MnIr(112) on 2 of PbTe(110), with [20-1] along [001], in 59.9 Å² and 94 atoms; the film is strained by +0.7% and −2.6% in the plane and +1.1% along its normal", "values": {"electron_barrier_eV": null, "hole_barrier_eV": null, "work_of_separation_J_per_m2": 2.0, "shortest_distance_across_A": 2.62, "interface_dipole_eV": null}, "standard_errors": {"electron_barrier_eV": null, "hole_barrier_eV": null, "interface_dipole_eV": null}, "definitions": {"electron_barrier_eV": "The substrate's conduction edge less the Fermi level.", "hole_barrier_eV": "The Fermi level less the substrate's valence edge.", "work_of_separation_J_per_m2": "The energy to part the interface into two relaxed slabs, with the film still strained.", "shortest_distance_across_A": "The shortest distance between an atom of the substrate and one of the film.", "interface_dipole_eV": "How far joining raises the film's levels against the substrate's, from where a common vacuum level puts them.", "standard_errors": "Rough allowances for tied endings, a field in a slab, charge in r²SCAN's bands or a semimetal's gap on the k-mesh. They aren't statistical, and leave out the method's own error."}, "search": ["the learned potential PET-MAD, with D3's dispersion, relaxed 32 placings, and has a work of separation of 2.24 J/m² for this one", "PbTe ends, before relaxing and in one cell of its face, in PbTe, PbTe at 2.3 Å", "MnIr ends, before relaxing and in one cell of its face, in MnIr, MnIr at 1.3 Å, MnIr at 2.6 Å", "MnIr's (112) is (101) on the fcc-like axes that are often used for it", "the potential has no spin, and was given V in place of Mn", "in the search, magnetic MnIr kept its bulk's structure throughout"], "other_endings": [], "bonding": "shortest distance across 2.62 Å (Ir–Te, the film's atom first); contacts within 1.17 times their covalent radii and 0.7 Å of both atoms' shortest: Ir–Te 8.3 per nm² at 2.62–2.96 Å, Ir–Pb 8.3 per nm² at 2.70–3.31 Å, Mn–Pb 6.7 per nm² at 2.77–3.30 Å, Mn–Te 8.3 per nm² at 2.77–2.92 Å", "magnetism": ["bulk MnIr is antiferromagnetic, with 3.4 µB on Mn, which came lowest from 6 collinear starts in VASP's r²SCAN before it was relaxed, by 252 meV for each magnetic atom; longer and non-collinear orders weren't tried, and the real crystal's may differ", "in our DFT code's spheres, which differ from VASP's, its magnetic atoms nearest the interface have 3.7 to 3.8 µB on Mn, against 4.0 µB on Mn at the bare face; inside the slab they have 3.3 µB on Mn", "MnIr's cells are counted as magnetic ones, and its slab's moments needn't cancel", "with spins started as in the bulk, the joined cell has 13.2 µB, and its parts 11.9"], "moments_of_the_structures_atoms_bohr_magnetons": [-0.0, -0.0, 0.0, -0.0, -0.0, -0.0, 0.0, -0.0, -0.0, -0.0, -0.0, -0.0, 0.0, 0.0, 0.0, 0.01, 0.0, -0.01, -0.03, -0.03, -0.0, -0.0, -0.0, -0.0, -0.0, 0.0, 0.0, -0.0, -0.0, -0.0, 0.0, 0.0, 0.0, -0.0, -0.0, -0.0, 0.0, 0.0, 0.02, -0.01, 3.97, -0.01, -3.51, 0.05, 3.36, -0.03, -3.36, 0.02, 3.28, -0.06, -3.3, 0.02, 3.38, -0.03, -3.44, 0.13, 3.71, 0.04, 3.97, -0.01, -3.51, 0.05, 3.36, -0.02, -3.36, 0.02, 3.29, -0.07, -3.34, 0.02, 3.36, -0.04, -3.43, 0.11, 3.83, 0.07, 3.97, -0.01, -3.51, 0.05, 3.36, -0.04, -3.37, 0.02, 3.3, -0.05, -3.34, 0.02, 3.35, -0.01, -3.36, 0.08, 3.83, 0.03], "structure": {"cell_A": [[0.0, 6.508, 0.0], [-9.203, 0.0, 0.0], [0.0, 0.0, 48.0]], "symbols": "Pb Te Pb Te Pb Te Pb Te Pb Te Pb Te Pb Te Pb Te Pb Te Pb Te Pb Te Pb Te Pb Te Pb Te Pb Te Pb Te Pb Te Pb Te Pb Te Pb Te Mn Ir Mn Ir Mn Ir Mn Ir Mn Ir Mn Ir Mn Ir Mn Ir Mn Ir Mn Ir Mn Ir Mn Ir Mn Ir Mn Ir Mn Ir Mn Ir Mn Ir Mn Ir Mn Ir Mn Ir Mn Ir Mn Ir Mn Ir Mn Ir Mn Ir Mn Ir Mn Ir", "substrate_atoms": 40, "positions_from_the_learned_potential_A": [[-2.3, 3.42, 7.43], [-2.3, 6.44, 7.26], [-4.6, 6.51, 9.36], [-4.6, 3.23, 9.49], [-2.3, 3.25, 11.9], [-2.3, 6.51, 11.9], [-4.6, 6.51, 14.2], [-4.6, 3.25, 14.2], [-2.3, 3.25, 16.5], [-2.3, 0.0, 16.5], [-4.6, 0.0, 18.8], [-4.6, 3.25, 18.8], [-2.3, 3.25, 21.1], [-2.3, 6.51, 21.1], [-4.6, 0.0, 23.4], [-4.6, 3.25, 23.4], [-2.33, 3.18, 25.55], [-2.32, 0.0, 25.54], [-3.63, 4.88, 28.18], [-5.57, 1.97, 28.53], [-6.9, 3.42, 7.43], [-6.9, 6.44, 7.26], [-0.0, 6.51, 9.36], [-0.0, 3.23, 9.49], [-6.9, 3.25, 11.9], [-6.9, 6.51, 11.9], [0.0, 6.51, 14.2], [0.0, 3.25, 14.2], [-6.9, 3.25, 16.5], [-6.9, 0.0, 16.5], [0.0, 0.0, 18.8], [0.0, 3.25, 18.8], [-6.9, 3.25, 21.1], [-6.9, 6.51, 21.1], [0.0, 0.0, 23.4], [0.0, 3.25, 23.4], [-7.0, 3.43, 25.61], [-6.9, 6.48, 25.53], [-8.54, 4.56, 28.24], [-0.94, 1.89, 28.45], [-6.69, 3.68, 40.74], [-8.22, 1.51, 40.74], [-1.27, 1.59, 39.41], [-8.94, 3.76, 39.41], [-8.12, 1.67, 38.08], [-6.58, 3.84, 38.08], [-8.83, 3.91, 36.75], [-1.16, 1.74, 36.75], [-6.48, 3.99, 35.42], [-8.01, 1.82, 35.42], [-1.05, 1.89, 34.1], [-8.72, 4.06, 34.1], [-7.9, 1.97, 32.77], [-6.37, 4.14, 32.77], [-8.62, 4.21, 31.44], [-0.95, 2.04, 31.44], [-0.13, 6.46, 30.11], [-7.8, 2.12, 30.11], [-0.55, 5.85, 40.74], [-2.09, 3.68, 40.74], [-4.34, 3.76, 39.41], [-2.8, 5.93, 39.41], [-1.98, 3.84, 38.08], [-0.45, 6.0, 38.08], [-2.69, 6.08, 36.75], [-4.23, 3.91, 36.75], [-0.34, 6.16, 35.42], [-1.87, 3.99, 35.42], [-4.12, 4.06, 34.1], [-2.59, 6.23, 34.1], [-1.77, 4.14, 32.77], [-0.23, 6.31, 32.77], [-2.48, 6.38, 31.44], [-4.01, 4.21, 31.44], [-3.19, 2.12, 30.11], [-1.66, 4.29, 30.11], [-3.62, 1.51, 40.74], [-5.16, 5.85, 40.74], [-7.4, 5.93, 39.41], [-5.87, 1.59, 39.41], [-5.05, 6.0, 38.08], [-3.51, 1.67, 38.08], [-5.76, 1.74, 36.75], [-7.3, 6.08, 36.75], [-3.41, 1.82, 35.42], [-4.94, 6.16, 35.42], [-7.19, 6.23, 34.1], [-5.66, 1.89, 34.1], [-4.83, 6.31, 32.77], [-3.3, 1.97, 32.77], [-5.55, 2.04, 31.44], [-7.08, 6.38, 31.44], [-6.26, 4.29, 30.11], [-4.73, 6.46, 30.11]], "relaxed_positions_A": [[-2.3, 3.42, 7.43], [-2.3, 6.44, 7.26], [-4.6, 6.51, 9.36], [-4.6, 3.23, 9.49], [-2.3, 3.25, 11.9], [-2.3, 6.51, 11.9], [-4.6, 6.51, 14.2], [-4.6, 3.25, 14.2], [-2.3, 3.25, 16.5], [-2.3, 0.0, 16.5], [-4.6, 0.0, 18.8], [-4.6, 3.25, 18.8], [-2.3, 3.25, 21.1], [-2.3, 6.51, 21.1], [-4.6, 0.0, 23.4], [-4.6, 3.25, 23.4], [-2.31, 3.13, 25.53], [-2.32, 0.0, 25.6], [-3.58, 4.96, 28.23], [-5.65, 1.84, 28.57], [-6.9, 3.42, 7.43], [-6.9, 6.44, 7.26], [-0.0, 6.51, 9.36], [-0.0, 3.23, 9.49], [-6.9, 3.25, 11.9], [-6.9, 6.51, 11.9], [0.0, 6.51, 14.2], [0.0, 3.25, 14.2], [-6.9, 3.25, 16.5], [-6.9, 0.0, 16.5], [0.0, 0.0, 18.8], [0.0, 3.25, 18.8], [-6.9, 3.25, 21.1], [-6.9, 6.51, 21.1], [0.0, 0.0, 23.4], [0.0, 3.25, 23.4], [-6.93, 3.42, 25.53], [-6.9, 6.52, 25.54], [-8.48, 4.67, 28.26], [-0.85, 2.07, 28.51], [-6.68, 3.69, 40.73], [-8.22, 1.52, 40.73], [-1.26, 1.6, 39.4], [-8.93, 3.77, 39.4], [-8.11, 1.67, 38.07], [-6.57, 3.84, 38.07], [-8.82, 3.92, 36.74], [-1.15, 1.75, 36.74], [-6.47, 3.99, 35.41], [-8.0, 1.82, 35.41], [-1.06, 1.89, 34.07], [-8.71, 4.07, 34.09], [-7.91, 1.97, 32.74], [-6.36, 4.14, 32.77], [-8.6, 4.21, 31.42], [-0.96, 2.04, 31.47], [-0.17, 6.46, 30.17], [-7.83, 2.13, 30.09], [-0.55, 5.86, 40.73], [-2.08, 3.69, 40.73], [-4.33, 3.77, 39.4], [-2.79, 5.94, 39.4], [-1.97, 3.84, 38.07], [-0.44, 6.01, 38.07], [-2.69, 6.09, 36.74], [-4.22, 3.92, 36.74], [-0.33, 6.16, 35.41], [-1.87, 3.99, 35.41], [-4.11, 4.05, 34.08], [-2.59, 6.23, 34.09], [-1.77, 4.14, 32.75], [-0.23, 6.3, 32.77], [-2.48, 6.33, 31.39], [-3.99, 4.22, 31.43], [-3.23, 2.1, 30.08], [-1.62, 4.23, 30.06], [-3.61, 1.52, 40.73], [-5.15, 5.86, 40.73], [-7.4, 5.94, 39.4], [-5.86, 1.6, 39.4], [-5.04, 6.01, 38.07], [-3.51, 1.67, 38.07], [-5.75, 1.75, 36.74], [-7.29, 6.09, 36.74], [-3.4, 1.82, 35.41], [-4.93, 6.16, 35.41], [-7.19, 6.23, 34.06], [-5.65, 1.9, 34.09], [-4.84, 6.29, 32.77], [-3.32, 1.95, 32.75], [-5.58, 2.05, 31.45], [-7.09, 6.37, 31.4], [-6.21, 4.27, 30.08], [-4.75, 6.45, 30.14]], "largest_force_eV_per_A": 0.07}, "notes_on_the_results": {"warnings": ["Spin–orbit coupling may close or invert PbTe's gap, so its edges may be out by a few tenths of an eV.", "The joined cell has rearranged, moving an atom of Pb in PbTe by 2.0 Å, and another search could end elsewhere.", "The comparison with measurements had no search of the whole zone, and took every spin–orbit shift from r²SCAN, so it doesn't test how the edges of PbTe are found here."], "why_null": "Values of electron_barrier_eV, hole_barrier_eV and interface_dipole_eV that aren't known to be sound are left out."}, "run_times": ["structure search with the learned potential PET-MAD and D3 (94 atoms): 146 s on 16 vCPUs (AMD EPYC).", "r²SCAN+rVV10 potentials and edges of a bulk crystal in our DFT code (2 atoms): 8 s on 16 vCPUs (Intel Xeon).", "HSE06 band edges of a bulk crystal in our DFT code (2 atoms): 7 s on 16 vCPUs (AMD EPYC).", "r²SCAN+rVV10 relaxation of a slab in our DFT code, 3 runs (40 to 94 atoms): 52 to 1,855 s each on 16 vCPUs (Intel Xeon).", "r²SCAN+rVV10 single point of a slab in our DFT code (94 atoms): 389 s on 60 vCPUs (Intel Xeon).", "r²SCAN+rVV10 single point of a slab in our DFT code, 2 runs (40 to 54 atoms): 102 to 109 s each on 16 vCPUs (Intel Xeon).", "HSE06 band edges of PbTe, at listed points and over the zone, in our DFT code (2 atoms): 8 s on 16 vCPUs (AMD EPYC).", "HSE06 band edges of PbTe over the zone, without and with spin–orbit coupling, each started from r²SCAN, in our DFT code (2 atoms): 23 s on 16 vCPUs (Intel Xeon)."]}